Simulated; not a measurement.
{"formula": "CuNiCo4Se8", "space_group": "F-43m", "property": "orbital make-up of the electronic states", "method": {"name": "r²SCAN, with Löwdin's projections of the states", "program": "our DFT code", "known_error": "In our tests on 61 crystals, our DFT code and VASP agreed within 0.05 eV on a centre and 1 point on a share nine times in ten, but another choice of orbitals often changes a share by 10 to 60% of itself, and typically moves a centre by 0.1 eV, or by 0.3 for an early metal's d and 0.7 for a metal's p."}, "notes": ["Our DFT code projects the states on free atoms' orbitals, made orthogonal by Löwdin's method, and our own script averages over energy, so counts and shares are approximate.", "A shell's centre is the mean energy of the middle 80% of its filled states, over all its element's atoms, and its marks are the means around their 10% and 90% points. Its count includes its share of the bonds, so a formally empty shell has one too.", "Energies are from the Fermi level, and states are counted down to −12 eV, or −17 for Se 4p. A shell may have gaps between its marks, so its centre is a mean and needn't be a level. Weight in a distant band can pull a mark far out, and the centre too.", "Densities of states are of both spins, and are converged to about 5%, except beside narrow peaks and in dips. Those at the Fermi level are averaged over about 0.1 eV, so beside a steep edge they take in its tail.", "The rest of the states lies in shells that aren't named, such as most elements' outer s, or in no orbital, as between the atoms. Most metals' empty p shells aren't projected on, so their neighbours' counts and shares take in part of that weight.", "These states are calculated without spin–orbit coupling, which would split Se 4p."], "values": {"filled_shells": {"Cu 3d": {"electrons_per_atom": 9.6, "centre_eV": -2.89, "lower_mark_eV": -4.3, "upper_mark_eV": -1.7}, "Ni 3d": {"electrons_per_atom": 8.8, "centre_eV": -1.67, "lower_mark_eV": -3.7, "upper_mark_eV": -0.5}, "Co 3d": {"electrons_per_atom": 7.8, "centre_eV": -1.81, "lower_mark_eV": -4.0, "upper_mark_eV": -0.8}, "Se 4p": {"electrons_per_atom": 4.5, "centre_eV": -3.94, "lower_mark_eV": -6.2, "upper_mark_eV": -1.2}}, "states_at_the_fermi_level_per_eV_per_atom": 0.54, "mean_states_per_eV_per_atom_in_ranges_from_the_fermi_level": {"−1.5 to 0 eV": 1.27, "−0.3 to 0 eV": 0.4, "0 to 0.3 eV": 0.45, "0 to 1.5 eV": 0.43}, "shares_at_the_fermi_level_percent": {"Se 4p": 45, "Co 3d": 30, "Ni 3d": 18, "Cu 3d": 3, "the rest": 5}, "states_at_the_fermi_level_per_eV_per_atom_of_its_element": {"Cu 3d": 0.21, "Ni 3d": 1.32, "Co 3d": 0.56, "Se 4p": 0.43}}, "structure": {"cell": {"a": 9.893}, "sites": [["Cu", "4a", 0, 0, 0], ["Ni", "4c", 0.25, 0.25, 0.25], ["Co", "16e", 0.6253, 0.6253, 0.6253], ["Se", "16e", 0.3842, 0.3842, 0.3842], ["Se", "16e", 0.8632, 0.8632, 0.8632]], "relaxed_in": "r²SCAN", "starting_structure": "a guess, made by putting other elements into another crystal's structure, and relaxing or resizing it with learned potentials"}, "ground_state": {"method": "r²SCAN", "program": "our DFT code", "energy_above_hull_meV_per_atom": 4, "magnetic_order": "none"}, "notes_on_the_results": {"notes": ["Within 1.5 eV of the Fermi level the density of states, per eV and atom and averaged over about 0.1 eV, is highest (3.09) at −1.25 eV. It stays above half of that from −1.68 to −1.02 eV, which reaches beyond those 1.5 eV. Within 1.5 eV of the Fermi level it is lowest (0.12) at +0.70 eV."]}, "run_times": {"this_property": ["Our DFT code, r²SCAN single point with density of states (14 atoms, 6×6×6 k-mesh, 12×12×12 k-mesh for the density of states): 29 s on 16 vCPUs (AMD EPYC)."]}}